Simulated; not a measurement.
{"material": "C2/c YNbO₄(22-1) on P-3m1 ZrSe₂(0001)", "family": "junctions of semiconductors and insulators", "design": {"substrate": "ZrSe2", "film": "YNbO4", "fit": 1}, "method": "One abrupt interface between two stoichiometric slabs in vacuum, at 0 K, with the film strained to the substrate. Indices are on the axes of each space group's standard setting. Each crystal was relaxed beforehand in r²SCAN+rVV10 in VASP. The learned potential PET-MAD ranked its faces and endings, and with D3 chose the arrangement, and but for magnetic metals and some other magnets set the film's thinning and inner displacements and each slab's far face, which DFT holds as they are. r²SCAN+rVV10 in our DFT code (PAW, 480 eV, dipole correction) relaxed up to 6 Å on each side of the interface, and the same atoms of each slab alone, for up to three pairs of endings. The values are those of the pair with the highest work of separation less the cost of its two cuts, which is the potential's less what the bare slabs gain in DFT. Band edges are those of the unstrained bulk crystals in HSE06, plus any spin–orbit shift from r²SCAN in VASP, lined up by the atoms' potentials in each slab's middle, and followed to the interface along any field there.", "check_against_measurements": {"summary": "The valence offsets were compared with published measurements on 103 pairs, whatever face was measured, and the conduction offsets on 40, many of them derived from measured gaps. They were 0.91 and 0.93 eV off (root mean square). Half of the valence offsets were within 0.38 eV, but 19 missed by over 1 eV, and the worst by 3.9 eV. Sorted afterwards, those with a face that is said to be made neutral by a partly filled plane, or with a warning of a field, did no better than predicting no change, and those with a gap of over 6 eV were about 1.2 eV off. The work and the dipole are unchecked. About a fifth of the library was added after this comparison: most of its magnets, ordered alloys and semimetals, every crystal of over 24 atoms, and those with Pr, Nd or a noble gas.", "properties": {"valence offset": {"bar": "missed, with a mean error in a change of 0.92 eV, against a bar of 0.35 and 1.76 for predicting no change", "least_change_taken_as_resolved": "0.95 eV"}, "conduction offset": {"bar": "missed, with a mean error in a change of 0.70 eV, against a bar of 0.35 and 1.42 for predicting no change", "least_change_taken_as_resolved": "0.95 eV"}}}, "known_limit": "Our DFT code often warns that a k-mesh, which is shifted off Γ, lacks the crystal's symmetry. For 107 bulk crystals with that warning, the HSE06 gaps were within 0.1 eV of VASP's. Its effect on the slabs is untested.", "warnings": ["Nothing tests how far the two crystals would react in time, or whether this interface could be grown. Other faces, endings or oxygen contents can give very different values."], "substrate": {"formula": "ZrSe2", "space_group": "P-3m1", "lattice_lengths_A": [3.796, 3.796, 6.192], "face": "(0001)", "cells_in_the_ending": 1, "outer_planes_before_relaxing": "Se, Zr at 1.6 Å", "on_the_relaxed_bare_face": "each element's outermost atom lies at a depth of 0.0 Å for Se and 1.6 Å for Zr", "hse06_gap_eV": 0.85, "r2scan_rvv10_gap_without_spin_orbit_coupling_eV": 0.6, "spin_orbit_coupling_included": true, "bare_ionisation_energy_eV": 5.94, "bare_electron_affinity_eV": 5.1}, "film": {"formula": "YNbO4", "space_group": "C2/c", "lattice_lengths_A": [7.042, 10.927, 5.073], "face": "(22-1)", "cells_in_the_ending": 1, "outer_planes_before_relaxing": "O, O₃ at 1.1 Å, Y₂Nb₂ at 1.7 Å, O₃ at 2.3 Å", "on_the_relaxed_bare_face": "each element's outermost atom lies at a depth of 0.0 Å for O, 1.6 Å for Nb and 1.8 Å for Y", "note": "The lattice lengths are the unstrained crystal's, and the bare levels the strained film's.", "hse06_gap_eV": 5.18, "r2scan_rvv10_gap_without_spin_orbit_coupling_eV": 4.1, "spin_orbit_coupling_included": true, "bare_ionisation_energy_eV": 8.12, "bare_electron_affinity_eV": 2.94}, "fit": "1 cell of YNbO₄(22-1) on 4 of ZrSe₂(0001), with [1-10] along [1-100], in 49.9 Å² and 132 atoms; the film is strained by +1.8% and −0.7% in the plane and −0.1% along its normal", "values": {"valence_offset_eV": -2.64, "conduction_offset_eV": 1.7, "work_of_separation_J_per_m2": 0.57, "shortest_distance_across_A": 2.08, "interface_dipole_eV": -0.45, "alignment": "straddling (type I), with the lower conduction edge in ZrSe₂ and the higher valence edge in ZrSe₂"}, "standard_errors": {}, "definitions": {"valence_offset_eV": "The film's valence edge less the substrate's.", "conduction_offset_eV": "The film's conduction edge less the substrate's.", "work_of_separation_J_per_m2": "The energy to part the interface into two relaxed slabs, with the film still strained.", "shortest_distance_across_A": "The shortest distance between an atom of the substrate and one of the film.", "interface_dipole_eV": "How far joining raises the film's levels against the substrate's, from where a common vacuum level puts them."}, "search": ["the learned potential PET-MAD, with D3's dispersion, relaxed 32 placings, and has a work of separation of 0.59 J/m² for this one", "ZrSe₂ ends, before relaxing and in one cell of its face, in Se, Zr at 1.6 Å", "YNbO₄ ends, before relaxing and in one cell of its face, in O, O₃ at 1.1 Å, Y₂Nb₂ at 1.7 Å, O₃ at 2.3 Å"], "other_endings": [], "bonding": "shortest distance across 2.08 Å (O–Zr, the film's atom first); contacts within 1.17 times their covalent radii and 0.7 Å of both atoms' shortest: O–Zr 2.0 per nm² at 2.08 Å, Y–Se 4.0 per nm² at 3.47 Å", "structure": {"cell_A": [[0.0, 6.575, 0.0], [-7.592, 0.0, 0.0], [0.0, 0.0, 57.6]], "symbols": "Se Zr Se Se Zr Se Se Zr Se Se Zr Se Se Zr Se Se Zr Se Se Zr Se Se Zr Se Se Zr Se Se Zr Se Se Zr Se Se Zr Se Se Zr Se Se Zr Se Se Zr Se Se Zr Se O O O O Nb Y Y Nb O O O O O O O O Nb Y Y Nb O O O O O O O O Nb Y Y Nb O O O O O O O O Nb Y Y Nb O O O O O O O O Nb Y Y Nb O O O O O O O O Nb Y Y Nb O O O O O O O O Nb Y Y Nb O O O O", "substrate_atoms": 48, "positions_from_the_learned_potential_A": [[-1.9, 1.1, 6.79], [-3.8, 6.57, 8.35], [-3.8, 2.19, 9.91], [-1.9, 1.1, 12.93], [-3.8, 0.0, 14.5], [-3.8, 2.19, 16.06], [-1.9, 1.1, 19.12], [-3.8, 0.0, 20.69], [-3.8, 2.19, 22.26], [-2.07, 0.97, 25.41], [-3.75, 0.05, 27.57], [-3.76, 2.57, 28.34], [-3.79, 4.38, 6.79], [-5.7, 3.28, 8.35], [-5.7, 5.48, 9.91], [-3.8, 4.38, 12.93], [-5.69, 3.29, 14.5], [-5.69, 5.48, 16.06], [-3.8, 4.38, 19.12], [-5.69, 3.29, 20.69], [-5.69, 5.48, 22.26], [-3.84, 4.61, 25.37], [-5.69, 3.31, 26.71], [-5.92, 5.38, 28.43], [-5.69, 1.1, 6.79], [-0.0, 6.57, 8.35], [-0.0, 2.19, 9.91], [-5.69, 1.1, 12.93], [0.0, 0.0, 14.5], [-0.0, 2.19, 16.06], [-5.69, 1.1, 19.12], [0.0, 0.0, 20.69], [-0.0, 2.19, 22.26], [-5.52, 1.02, 25.46], [-0.01, 0.06, 26.71], [-0.09, 2.18, 28.34], [-7.59, 4.38, 6.79], [-1.9, 3.28, 8.35], [-1.9, 5.48, 9.91], [-0.0, 4.38, 12.93], [-1.9, 3.29, 14.5], [-1.9, 5.48, 16.06], [-0.0, 4.38, 19.12], [-1.9, 3.29, 20.69], [-1.9, 5.48, 22.26], [-7.56, 4.42, 25.14], [-1.91, 3.31, 26.57], [-1.61, 5.28, 28.39], [-6.25, 1.73, 50.81], [-3.79, 0.24, 49.77], [-5.84, 4.46, 49.75], [-2.48, 4.23, 49.57], [-4.16, 5.12, 49.17], [-2.44, 1.96, 48.95], [-0.3, 5.08, 48.94], [-6.13, 2.02, 49.12], [-0.27, 2.83, 48.66], [-4.39, 2.66, 48.39], [-6.54, 0.31, 48.39], [-1.83, 6.56, 47.89], [-4.42, 5.23, 47.33], [-7.55, 4.79, 46.81], [-2.08, 2.46, 46.78], [-6.21, 2.28, 46.44], [-0.32, 3.04, 46.21], [-5.99, 6.51, 46.15], [-4.15, 3.29, 46.09], [-2.2, 0.09, 46.04], [-3.9, 0.89, 45.7], [-0.49, 0.73, 45.46], [-2.49, 4.95, 45.43], [-5.62, 4.6, 44.87], [-0.59, 3.24, 44.4], [-3.68, 2.88, 43.86], [-5.75, 0.53, 43.83], [-2.3, 0.37, 43.59], [-4.02, 1.15, 43.28], [-2.11, 4.56, 43.18], [-0.21, 1.35, 43.14], [-5.89, 4.76, 43.05], [-0.02, 5.54, 42.73], [-4.16, 5.39, 42.49], [-6.23, 3.03, 42.46], [-1.73, 2.67, 41.92], [-4.28, 1.32, 41.45], [-7.38, 0.95, 40.91], [-1.85, 5.17, 40.88], [-6.0, 5.02, 40.63], [-0.12, 5.8, 40.32], [-5.8, 2.64, 40.22], [-3.91, 6.0, 40.19], [-1.99, 2.83, 40.09], [-3.71, 3.61, 39.78], [-0.26, 3.46, 39.54], [-2.33, 1.1, 39.5], [-5.42, 0.74, 38.96], [-0.38, 5.96, 38.49], [-3.48, 5.6, 37.95], [-5.55, 3.25, 37.92], [-2.1, 3.09, 37.68], [-3.82, 3.87, 37.36], [-1.9, 0.71, 37.27], [-0.01, 4.07, 37.23], [-5.69, 0.9, 37.13], [-7.4, 1.68, 36.82], [-3.96, 1.53, 36.58], [-6.02, 5.75, 36.55], [-1.52, 5.39, 36.01], [-4.07, 4.02, 35.53], [-7.24, 3.67, 34.98], [-1.63, 1.31, 34.95], [-5.8, 1.15, 34.72], [-7.51, 1.94, 34.36], [-5.58, 5.34, 34.35], [-3.69, 2.12, 34.27], [-1.77, 5.56, 34.19], [-3.49, 6.33, 33.87], [-0.04, 6.16, 33.62], [-2.13, 3.83, 33.56], [-5.28, 3.38, 33.16], [-0.29, 2.02, 32.51], [-3.16, 1.72, 31.99], [-5.36, 6.02, 32.11], [-1.84, 5.84, 31.74], [-3.62, 6.55, 31.45], [-1.77, 3.54, 31.39], [-7.29, 0.11, 31.37], [-5.54, 3.52, 31.33], [-7.24, 4.37, 31.09], [-3.84, 4.29, 30.9], [-5.79, 1.81, 30.77], [-3.65, 0.17, 29.64]], "relaxed_positions_A": [[-1.9, 1.1, 6.79], [-3.8, 6.57, 8.35], [-3.8, 2.19, 9.91], [-1.9, 1.1, 12.93], [-3.8, 0.0, 14.5], [-3.8, 2.19, 16.06], [-1.9, 1.1, 19.12], [-3.8, 0.0, 20.69], [-3.8, 2.19, 22.26], [-2.05, 0.99, 25.41], [-3.75, 0.05, 27.57], [-3.75, 2.57, 28.39], [-3.79, 4.38, 6.79], [-5.7, 3.28, 8.35], [-5.7, 5.48, 9.91], [-3.8, 4.38, 12.93], [-5.69, 3.29, 14.5], [-5.69, 5.48, 16.06], [-3.8, 4.38, 19.12], [-5.69, 3.29, 20.69], [-5.69, 5.48, 22.26], [-3.83, 4.61, 25.4], [-5.67, 3.31, 26.76], [-5.92, 5.38, 28.45], [-5.69, 1.1, 6.79], [-0.0, 6.57, 8.35], [-0.0, 2.19, 9.91], [-5.69, 1.1, 12.93], [0.0, 0.0, 14.5], [0.0, 2.19, 16.06], [-5.69, 1.1, 19.12], [0.0, 0.0, 20.69], [0.0, 2.19, 22.26], [-5.52, 1.04, 25.47], [0.0, 0.04, 26.72], [-0.08, 2.16, 28.37], [-7.59, 4.38, 6.79], [-1.9, 3.28, 8.35], [-1.9, 5.48, 9.91], [0.0, 4.38, 12.93], [-1.9, 3.29, 14.5], [-1.9, 5.48, 16.06], [0.0, 4.38, 19.12], [-1.9, 3.29, 20.69], [-1.9, 5.48, 22.26], [-7.56, 4.39, 25.16], [-1.91, 3.31, 26.62], [-1.6, 5.29, 28.41], [-6.27, 1.73, 50.81], [-3.81, 0.23, 49.77], [-5.86, 4.45, 49.75], [-2.49, 4.22, 49.57], [-4.17, 5.11, 49.17], [-2.45, 1.95, 48.95], [-0.32, 5.08, 48.94], [-6.14, 2.02, 49.12], [-0.28, 2.82, 48.66], [-4.4, 2.65, 48.4], [-6.56, 0.3, 48.39], [-1.84, 6.56, 47.89], [-4.43, 5.23, 47.33], [-7.56, 4.78, 46.81], [-2.09, 2.46, 46.78], [-6.22, 2.27, 46.44], [-0.33, 3.04, 46.22], [-6.01, 6.51, 46.16], [-4.16, 3.28, 46.09], [-2.21, 0.09, 46.04], [-3.91, 0.89, 45.7], [-0.5, 0.72, 45.46], [-2.5, 4.94, 45.43], [-5.64, 4.59, 44.88], [-0.6, 3.24, 44.41], [-3.69, 2.88, 43.87], [-5.76, 0.52, 43.83], [-2.31, 0.37, 43.59], [-4.03, 1.15, 43.28], [-2.12, 4.56, 43.18], [-0.23, 1.34, 43.14], [-5.9, 4.75, 43.05], [-0.03, 5.53, 42.74], [-4.17, 5.38, 42.49], [-6.24, 3.02, 42.46], [-1.74, 2.66, 41.92], [-4.29, 1.31, 41.45], [-7.39, 0.95, 40.91], [-1.87, 5.17, 40.88], [-6.01, 5.02, 40.63], [-0.13, 5.8, 40.32], [-5.81, 2.63, 40.23], [-3.92, 5.99, 40.19], [-2.01, 2.82, 40.09], [-3.72, 3.61, 39.78], [-0.28, 3.45, 39.54], [-2.34, 1.09, 39.5], [-5.43, 0.74, 38.96], [-0.39, 5.96, 38.5], [-3.49, 5.6, 37.95], [-5.56, 3.24, 37.92], [-2.11, 3.09, 37.68], [-3.83, 3.87, 37.37], [-1.91, 0.7, 37.27], [-0.02, 4.06, 37.23], [-5.7, 0.9, 37.14], [-7.42, 1.68, 36.82], [-3.97, 1.53, 36.58], [-6.03, 5.74, 36.55], [-1.53, 5.38, 36.01], [-4.07, 4.02, 35.54], [-7.25, 3.68, 34.98], [-1.64, 1.31, 34.95], [-5.81, 1.15, 34.73], [-7.51, 1.95, 34.36], [-5.6, 5.34, 34.35], [-3.7, 2.11, 34.27], [-1.78, 5.56, 34.19], [-3.5, 6.33, 33.88], [-0.05, 6.17, 33.63], [-2.13, 3.82, 33.57], [-5.3, 3.37, 33.18], [-0.28, 2.02, 32.52], [-3.17, 1.72, 31.99], [-5.37, 6.01, 32.12], [-1.86, 5.84, 31.76], [-3.64, 6.55, 31.46], [-1.78, 3.53, 31.4], [-7.3, 0.1, 31.37], [-5.55, 3.51, 31.35], [-7.24, 4.36, 31.1], [-3.85, 4.3, 30.94], [-5.77, 1.79, 30.8], [-3.66, 0.15, 29.65]], "largest_force_eV_per_A": 0.043}, "run_times": ["structure search with the learned potential PET-MAD and D3 (132 atoms): 165 s on 16 vCPUs (Intel Xeon).", "r²SCAN+rVV10 potentials and edges of a bulk crystal in our DFT code, 2 runs (3 to 12 atoms): 5 to 6 s each on 16 vCPUs (AMD EPYC).", "HSE06 band edges of a bulk crystal in our DFT code, 2 runs (3 to 12 atoms): 7 to 24 s each on 16 vCPUs (AMD EPYC, Intel Xeon).", "r²SCAN+rVV10 relaxation of a slab in our DFT code, 3 runs (48 to 132 atoms): 56 to 753 s each on 16 vCPUs (Intel Xeon).", "r²SCAN+rVV10 single point of a slab in our DFT code, 3 runs (48 to 132 atoms): 55 to 215 s each on 16 vCPUs (Intel Xeon)."]}